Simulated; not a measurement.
{"material": "Fm-3m TiN(100) on I-42d CdSiAs₂(101)", "family": "metals on semiconductors and insulators", "design": {"substrate": "CdSiAs2", "film": "TiN", "fit": 1}, "method": "One abrupt interface between two stoichiometric slabs in vacuum, at 0 K, with the film strained to the substrate. Indices are on the axes of each space group's standard setting. Each crystal was relaxed beforehand in r²SCAN+rVV10 in VASP. The learned potential PET-MAD ranked its faces and endings, and with D3 chose the arrangement, and but for magnetic metals and some other magnets set the film's thinning and inner displacements and each slab's far face, which DFT holds as they are. r²SCAN+rVV10 in our DFT code (PAW, 480 eV, dipole correction) relaxed up to 6 Å on each side of the interface, and the same atoms of each slab alone, for up to three pairs of endings. The values are those of the pair with the highest work of separation less the cost of its two cuts, which is the potential's less what the bare slabs gain in DFT. Band edges are those of the unstrained bulk crystals in HSE06, plus any spin–orbit shift from r²SCAN in VASP, lined up by the atoms' potentials in each slab's middle, and followed to the interface along any field there.", "check_against_measurements": {"summary": "The barriers were compared with published measurements on 249 pairs, whatever face was measured and with a pair's two barriers related by its measured gap, and were 0.45 eV off for electrons and 0.53 for holes (root mean square), with the largest misses on wide gaps. Their differences between two substrates under one metal beat predicting none, though for electrons only narrowly without the gaps of over 5 eV, but those between two metals on one substrate didn't: they were 0.44 eV off against 0.38, though 70% of those measured at 0.2 eV or more had the right sign. The works were compared with those of 62 pairs, mostly from liquid drops on ceramics or glass and then raised by 28% (the median by which the solid metals' calculated surface energies exceed their liquids' measured surface tensions), and were 0.76 J/m² too high on average, most of all on nitrides, SiC and diamond, and their differences were worse than predicting none (1.04 against 0.54 J/m²). The dipole is unchecked. Where two metals' barriers were calculated to differ by 0.65 eV or more, the measured difference was typically a third of that, so a ranking of metals is the calculation's, and may not hold in real contacts. The 25 electron barriers that were calculated at 0.6 eV or less, with 1.5 eV or more for holes, were 0.5 eV too low on average. About a fifth of the library was added after this comparison: most of its magnets, ordered alloys and semimetals, every crystal of over 24 atoms, and those with Pr, Nd or a noble gas. Eleven electron barriers with those metals, seven of them Cr's, were then 0.77 eV off, or 0.43 without Cr on BN, which was 2.2 eV too low. Three more were stopped unfinished.", "properties": {"electron barrier": {"bar": "missed, with an error in a change of substrate of 0.63 eV, against a bar of 0.40 and 1.31 for predicting no change", "least_change_taken_as_resolved": "0.65 eV"}, "hole barrier": {"bar": "missed, with an error in a change of substrate of 0.80 eV, against a bar of 0.40 and 1.71 for predicting no change", "least_change_taken_as_resolved": "0.8 eV"}}, "failed": {"a barrier's change between two metals on one substrate": "an error of 0.44 eV, against a bar of 0.40 and 0.38 for predicting no change", "work of separation": "an error in a change of 1.04 J/m², against a bar of 0.45 and 0.54 for predicting no change"}}, "known_limit": "Against measurements of liquid metals on crystals with a gap, this method's works of separation did worse than predicting no change. They are those of ideal, clean faces, and can be many times the measured ones, above all on diamond, SiC and nitrides. Our DFT code often warns that a k-mesh, which is shifted off Γ, lacks the crystal's symmetry. For 107 bulk crystals with that warning, the HSE06 gaps were within 0.1 eV of VASP's. Its effect on the slabs is untested.", "warnings": ["CdSiAs₂'s bare levels, and so the dipole, are those of its partly filled plane, and may be far from a real surface's.", "Nothing tests whether the two crystals would react, or whether this interface could be grown. Other faces, endings or oxygen contents can give very different values."], "substrate": {"formula": "CdSiAs2", "space_group": "I-42d", "lattice_lengths_A": [5.9, 5.9, 10.918], "face": "(101)", "cells_in_the_ending": 2, "outer_planes_before_relaxing": "Cd, As at 0.6 Å, Cd at 1.3 Å, As₂ at 2.2 Å", "hse06_gap_eV": 1.45, "r2scan_rvv10_gap_without_spin_orbit_coupling_eV": 1.13, "spin_orbit_coupling_included": true, "bare_ionisation_energy_eV": 5.1, "bare_electron_affinity_eV": 3.65}, "film": {"formula": "TiN", "space_group": "Fm-3m", "lattice_lengths_A": [4.233, 4.233, 4.233], "face": "(100)", "cells_in_the_ending": 1, "outer_planes_before_relaxing": "TiN, TiN at 2.1 Å", "note": "The lattice lengths are the unstrained crystal's, and the bare levels the strained film's.", "bare_work_function_eV": 2.86}, "fit": "8 cells of TiN(100) on 2 of CdSiAs₂(101), with [011] along [010], in 73.2 Å² and 176 atoms; the film is strained by +3.7% and −1.4% in the plane and −0.3% along its normal", "values": {"electron_barrier_eV": 0.61, "hole_barrier_eV": 0.85, "work_of_separation_J_per_m2": 0.45, "shortest_distance_across_A": 2.52, "interface_dipole_eV": -1.4}, "standard_errors": {}, "definitions": {"electron_barrier_eV": "The substrate's conduction edge less the Fermi level.", "hole_barrier_eV": "The Fermi level less the substrate's valence edge.", "work_of_separation_J_per_m2": "The energy to part the interface into two relaxed slabs, with the film still strained.", "shortest_distance_across_A": "The shortest distance between an atom of the substrate and one of the film.", "interface_dipole_eV": "How far joining raises the film's levels against the substrate's, from where a common vacuum level puts them."}, "search": ["the learned potential PET-MAD, with D3's dispersion, relaxed 32 placings, and has a work of separation of 0.51 J/m² for this one", "CdSiAs₂(101) is made neutral by a partly filled outer plane, and ends, before relaxing and in 2 cells of its face, in Cd, As at 0.6 Å, Cd at 1.3 Å, As₂ at 2.2 Å", "TiN ends, before relaxing and in one cell of its face, in TiN, TiN at 2.1 Å"], "other_endings": [], "bonding": "shortest distance across 2.52 Å (N–Cd, the film's atom first); contacts within 1.17 times their covalent radii and 0.7 Å of both atoms' shortest: Ti–As 1.4 per nm² at 2.60 Å", "structure": {"cell_A": [[5.9, 0.0, 0.0], [0.0, 12.41, 0.0], [0.0, 0.0, 53.76]], "symbols": "Cd As Cd As As Si Si As As Si Si As As Cd Cd As As Cd Cd As As Si Si As As Si Si As As Cd Cd As As Cd Cd As As Si Si As As Si Si As As Cd Cd As As Cd Cd As As Si Si As As Si Si As As Cd Cd As As Cd Cd As As Si Si As As Si Si As As Cd As Cd Ti N Ti N Ti N Ti N Ti N Ti N Ti N Ti N Ti N Ti N Ti N Ti N Ti N Ti N Ti N Ti N Ti N Ti N Ti N Ti N Ti N Ti N Ti N Ti N Ti N Ti N Ti N Ti N Ti N Ti N Ti N Ti N Ti N Ti N Ti N Ti N Ti N Ti N Ti N Ti N Ti N Ti N Ti N Ti N Ti N Ti N Ti N Ti N", "substrate_atoms": 80, "positions_from_the_learned_potential_A": [[2.83, 5.12, 7.88], [0.9, 6.64, 7.41], [2.5, 8.33, 8.68], [1.25, 10.63, 8.97], [4.67, 3.94, 9.13], [2.62, 12.16, 10.05], [0.03, 5.95, 9.48], [4.63, 7.86, 10.17], [1.67, 1.82, 9.89], [5.86, 9.78, 10.77], [3.01, 3.57, 10.81], [4.48, 11.65, 11.29], [1.49, 5.36, 11.27], [0.1, 1.31, 12.02], [2.93, 7.39, 12.13], [1.22, 9.31, 12.73], [4.2, 3.09, 12.78], [2.95, 11.2, 13.4], [0.0, 4.99, 13.4], [1.48, 0.8, 14.26], [4.42, 7.01, 14.26], [2.95, 2.59, 14.69], [0.0, 8.8, 14.69], [4.66, 10.7, 15.34], [1.71, 4.5, 15.34], [0.0, 0.19, 15.99], [2.95, 6.4, 15.99], [4.42, 1.98, 16.43], [1.48, 8.19, 16.43], [0.0, 4.0, 17.29], [2.95, 10.2, 17.29], [1.24, 12.1, 17.94], [4.19, 5.9, 17.94], [2.95, 1.59, 18.59], [0.0, 7.8, 18.59], [1.48, 3.61, 19.45], [4.42, 9.81, 19.45], [2.95, 5.4, 19.88], [0.0, 11.6, 19.88], [4.66, 1.09, 20.53], [1.71, 7.3, 20.53], [0.0, 3.0, 21.18], [2.95, 9.2, 21.18], [4.42, 4.79, 21.62], [1.48, 10.99, 21.62], [0.0, 6.8, 22.48], [2.95, 0.6, 22.48], [1.24, 2.5, 23.13], [4.19, 8.7, 23.13], [2.95, 4.4, 23.78], [0.0, 10.6, 23.78], [1.48, 6.41, 24.64], [4.42, 0.21, 24.64], [2.95, 8.2, 25.08], [0.0, 2.0, 25.08], [4.66, 3.9, 25.72], [1.71, 10.1, 25.72], [0.0, 5.8, 26.37], [2.95, 12.01, 26.37], [4.42, 7.59, 26.81], [1.48, 1.38, 26.81], [0.0, 9.61, 27.67], [2.95, 3.4, 27.67], [1.25, 5.33, 28.3], [4.16, 11.46, 28.35], [3.06, 7.12, 29.07], [5.84, 0.98, 28.89], [1.51, 9.16, 29.81], [4.47, 3.05, 29.74], [2.94, 10.99, 30.34], [0.03, 4.87, 30.25], [4.59, 6.57, 31.23], [1.7, 0.53, 30.81], [5.67, 8.6, 31.22], [2.89, 2.52, 31.4], [4.22, 10.14, 32.21], [1.72, 4.53, 31.92], [5.61, 12.34, 32.33], [3.98, 1.73, 33.25], [5.7, 3.59, 33.3], [5.35, 0.53, 46.19], [3.88, 2.08, 46.35], [3.87, 2.08, 44.2], [5.35, 0.53, 44.22], [5.35, 0.53, 42.12], [3.88, 2.08, 42.1], [3.87, 2.08, 39.99], [5.35, 0.53, 40.03], [5.33, 0.53, 37.92], [3.87, 2.08, 37.9], [3.84, 2.07, 35.84], [5.36, 0.5, 35.81], [5.35, 9.84, 46.19], [3.88, 11.39, 46.35], [3.87, 11.39, 44.2], [5.35, 9.84, 44.22], [5.35, 9.84, 42.12], [3.88, 11.39, 42.1], [3.87, 11.39, 39.99], [5.35, 9.83, 40.02], [5.34, 9.83, 37.92], [3.87, 11.38, 37.89], [3.87, 11.38, 35.91], [5.35, 9.84, 35.78], [5.35, 6.73, 46.19], [3.88, 8.29, 46.35], [3.87, 8.29, 44.2], [5.35, 6.73, 44.22], [5.35, 6.74, 42.12], [3.88, 8.29, 42.1], [3.87, 8.28, 39.98], [5.35, 6.73, 40.02], [5.35, 6.74, 37.91], [3.87, 8.28, 37.89], [3.87, 8.29, 35.9], [5.35, 6.75, 35.76], [5.35, 3.63, 46.19], [3.88, 5.18, 46.35], [3.87, 5.18, 44.2], [5.35, 3.63, 44.22], [5.35, 3.63, 42.12], [3.88, 5.18, 42.1], [3.87, 5.18, 39.98], [5.35, 3.63, 40.01], [5.34, 3.63, 37.9], [3.88, 5.19, 37.89], [3.87, 5.2, 35.92], [5.37, 3.66, 35.76], [2.4, 0.53, 46.19], [0.93, 2.08, 46.35], [0.92, 2.08, 44.2], [2.4, 0.53, 44.22], [2.4, 0.53, 42.12], [0.93, 2.08, 42.1], [0.93, 2.08, 39.99], [2.4, 0.53, 40.03], [2.41, 0.53, 37.93], [0.92, 2.08, 37.9], [0.93, 2.04, 35.94], [2.37, 0.5, 35.81], [2.4, 9.84, 46.19], [0.93, 11.39, 46.35], [0.92, 11.39, 44.2], [2.4, 9.84, 44.22], [2.4, 9.84, 42.12], [0.93, 11.39, 42.1], [0.92, 11.39, 39.99], [2.4, 9.83, 40.02], [2.4, 9.83, 37.92], [0.92, 11.38, 37.9], [0.92, 11.38, 35.94], [2.39, 9.84, 35.76], [2.4, 6.73, 46.19], [0.93, 8.29, 46.35], [0.92, 8.29, 44.2], [2.4, 6.73, 44.22], [2.4, 6.74, 42.12], [0.93, 8.29, 42.1], [0.92, 8.28, 39.99], [2.4, 6.73, 40.02], [2.4, 6.74, 37.91], [0.92, 8.29, 37.89], [0.92, 8.29, 35.91], [2.4, 6.74, 35.75], [2.4, 3.63, 46.19], [0.93, 5.18, 46.35], [0.92, 5.18, 44.2], [2.4, 3.63, 44.22], [2.4, 3.63, 42.12], [0.93, 5.18, 42.1], [0.92, 5.19, 39.98], [2.4, 3.63, 40.02], [2.41, 3.62, 37.9], [0.93, 5.19, 37.89], [0.95, 5.21, 35.92], [2.4, 3.64, 35.79]], "relaxed_positions_A": [[2.83, 5.12, 7.88], [0.9, 6.64, 7.41], [2.5, 8.33, 8.68], [1.25, 10.63, 8.97], [4.67, 3.94, 9.13], [2.62, 12.16, 10.05], [0.03, 5.95, 9.48], [4.63, 7.86, 10.17], [1.67, 1.82, 9.89], [5.86, 9.78, 10.77], [3.01, 3.57, 10.81], [4.48, 11.65, 11.29], [1.49, 5.36, 11.27], [0.1, 1.31, 12.02], [2.93, 7.39, 12.13], [1.22, 9.31, 12.73], [4.2, 3.09, 12.78], [2.95, 11.2, 13.4], [0.0, 4.99, 13.4], [1.48, 0.8, 14.26], [4.42, 7.01, 14.26], [2.95, 2.59, 14.69], [0.0, 8.8, 14.69], [4.66, 10.7, 15.34], [1.71, 4.5, 15.34], [0.0, 0.19, 15.99], [2.95, 6.4, 15.99], [4.42, 1.98, 16.43], [1.48, 8.19, 16.43], [0.0, 4.0, 17.29], [2.95, 10.2, 17.29], [1.24, 12.1, 17.94], [4.19, 5.9, 17.94], [2.95, 1.59, 18.59], [0.0, 7.8, 18.59], [1.48, 3.61, 19.45], [4.42, 9.81, 19.45], [2.95, 5.4, 19.88], [0.0, 11.6, 19.88], [4.66, 1.09, 20.53], [1.71, 7.3, 20.53], [0.0, 3.0, 21.18], [2.95, 9.2, 21.18], [4.42, 4.79, 21.62], [1.48, 10.99, 21.62], [0.0, 6.8, 22.48], [2.95, 0.6, 22.48], [1.24, 2.5, 23.13], [4.19, 8.7, 23.13], [2.95, 4.4, 23.78], [0.0, 10.6, 23.78], [1.48, 6.41, 24.64], [4.42, 0.21, 24.64], [2.95, 8.2, 25.08], [0.0, 2.0, 25.08], [4.66, 3.9, 25.72], [1.71, 10.1, 25.72], [0.0, 5.8, 26.37], [2.95, 12.01, 26.37], [4.42, 7.59, 26.81], [1.48, 1.38, 26.81], [0.0, 9.61, 27.67], [2.95, 3.4, 27.67], [1.26, 5.35, 28.3], [4.16, 11.46, 28.34], [3.07, 7.14, 29.09], [5.84, 0.98, 28.9], [1.5, 9.19, 29.8], [4.48, 3.06, 29.74], [2.93, 11.0, 30.32], [0.03, 4.89, 30.25], [4.6, 6.59, 31.24], [1.69, 0.55, 30.82], [5.73, 8.62, 31.3], [2.9, 2.53, 31.41], [4.21, 10.15, 32.19], [1.73, 4.56, 31.89], [5.59, 12.36, 32.33], [3.97, 1.75, 33.27], [5.71, 3.58, 33.28], [5.36, 0.52, 46.18], [3.88, 2.07, 46.35], [3.88, 2.07, 44.19], [5.36, 0.52, 44.21], [5.36, 0.52, 42.12], [3.88, 2.07, 42.09], [3.88, 2.07, 39.99], [5.36, 0.52, 40.03], [5.34, 0.53, 37.93], [3.88, 2.08, 37.9], [3.84, 2.06, 35.85], [5.37, 0.5, 35.81], [5.36, 9.83, 46.18], [3.88, 11.38, 46.35], [3.88, 11.38, 44.19], [5.36, 9.83, 44.21], [5.36, 9.83, 42.12], [3.88, 11.38, 42.09], [3.88, 11.38, 39.99], [5.36, 9.83, 40.03], [5.35, 9.82, 37.93], [3.88, 11.37, 37.89], [3.88, 11.37, 35.91], [5.36, 9.83, 35.79], [5.36, 6.73, 46.18], [3.88, 8.28, 46.35], [3.88, 8.28, 44.19], [5.36, 6.73, 44.21], [5.36, 6.73, 42.12], [3.88, 8.28, 42.09], [3.88, 8.28, 39.98], [5.36, 6.73, 40.02], [5.36, 6.74, 37.92], [3.88, 8.28, 37.88], [3.88, 8.28, 35.9], [5.36, 6.73, 35.78], [5.36, 3.62, 46.18], [3.88, 5.18, 46.35], [3.88, 5.17, 44.19], [5.36, 3.62, 44.21], [5.36, 3.63, 42.12], [3.88, 5.18, 42.09], [3.88, 5.17, 39.98], [5.36, 3.63, 40.02], [5.35, 3.62, 37.91], [3.89, 5.18, 37.88], [3.88, 5.2, 35.91], [5.38, 3.65, 35.78], [2.41, 0.52, 46.18], [0.93, 2.07, 46.35], [0.93, 2.07, 44.19], [2.41, 0.52, 44.21], [2.41, 0.52, 42.12], [0.93, 2.07, 42.09], [0.93, 2.08, 39.99], [2.4, 0.52, 40.03], [2.42, 0.53, 37.94], [0.93, 2.07, 37.9], [0.94, 2.04, 35.93], [2.38, 0.5, 35.83], [2.41, 9.83, 46.18], [0.93, 11.38, 46.35], [0.93, 11.38, 44.19], [2.41, 9.83, 44.21], [2.41, 9.83, 42.12], [0.93, 11.38, 42.09], [0.93, 11.37, 39.99], [2.41, 9.83, 40.03], [2.41, 9.82, 37.93], [0.93, 11.38, 37.9], [0.94, 11.37, 35.93], [2.4, 9.83, 35.79], [2.41, 6.73, 46.18], [0.93, 8.28, 46.35], [0.93, 8.28, 44.19], [2.41, 6.73, 44.21], [2.41, 6.73, 42.12], [0.93, 8.28, 42.09], [0.93, 8.28, 39.99], [2.41, 6.73, 40.03], [2.41, 6.74, 37.93], [0.93, 8.28, 37.89], [0.93, 8.28, 35.91], [2.41, 6.73, 35.78], [2.41, 3.62, 46.18], [0.93, 5.18, 46.35], [0.93, 5.17, 44.19], [2.41, 3.62, 44.21], [2.41, 3.63, 42.12], [0.93, 5.18, 42.09], [0.93, 5.18, 39.98], [2.4, 3.63, 40.03], [2.42, 3.61, 37.92], [0.93, 5.18, 37.89], [0.96, 5.2, 35.91], [2.4, 3.64, 35.8]], "largest_force_eV_per_A": 0.074}, "run_times": ["structure search with the learned potential PET-MAD and D3 (176 atoms): 309 s on 16 vCPUs (AMD EPYC).", "r²SCAN+rVV10 potentials and edges of a bulk crystal in our DFT code (8 atoms): 9 s on 16 vCPUs (Intel Xeon).", "HSE06 band edges of a bulk crystal in our DFT code (8 atoms): 12 s on 16 vCPUs (AMD EPYC).", "r²SCAN+rVV10 relaxation of a slab in our DFT code, 3 runs (80 to 176 atoms): 89 to 1,221 s each on 16 vCPUs (Intel Xeon).", "r²SCAN+rVV10 single point of a slab in our DFT code (176 atoms): 397 s on 60 vCPUs (AMD EPYC).", "r²SCAN+rVV10 single point of a slab in our DFT code, 2 runs (80 to 96 atoms): 108 to 263 s each on 16 vCPUs (AMD EPYC, Intel Xeon)."]}